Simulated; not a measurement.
{"material": "P4₂/mnm TiO₂(100) on I4/mmm CaO₂(001)", "family": "junctions of semiconductors and insulators", "design": {"substrate": "CaO2", "film": "TiO2", "fit": 1}, "method": "One abrupt interface between two stoichiometric slabs in vacuum, at 0 K, with the film strained to the substrate. Indices are on the axes of each space group's standard setting. Each crystal was relaxed beforehand in r²SCAN+rVV10 in VASP. The learned potential PET-MAD ranked its faces and endings, and with D3 chose the arrangement, and but for magnetic metals and some other magnets set the film's thinning and inner displacements and each slab's far face, which DFT holds as they are. r²SCAN+rVV10 in our DFT code (PAW, 480 eV, dipole correction) relaxed up to 6 Å on each side of the interface, and the same atoms of each slab alone, for up to three pairs of endings. The values are those of the pair with the highest work of separation less the cost of its two cuts, which is the potential's less what the bare slabs gain in DFT. Band edges are those of the unstrained bulk crystals in HSE06, plus any spin–orbit shift from r²SCAN in VASP, lined up by the atoms' potentials in each slab's middle, and followed to the interface along any field there.", "check_against_measurements": {"summary": "The valence offsets were compared with published measurements on 103 pairs, whatever face was measured, and the conduction offsets on 40, many of them derived from measured gaps. They were 0.91 and 0.93 eV off (root mean square). Half of the valence offsets were within 0.38 eV, but 19 missed by over 1 eV, and the worst by 3.9 eV. Sorted afterwards, those with a face that is said to be made neutral by a partly filled plane, or with a warning of a field, did no better than predicting no change, and those with a gap of over 6 eV were about 1.2 eV off. The work and the dipole are unchecked. About a fifth of the library was added after this comparison: most of its magnets, ordered alloys and semimetals, every crystal of over 24 atoms, and those with Pr, Nd or a noble gas.", "properties": {"valence offset": {"bar": "missed, with a mean error in a change of 0.92 eV, against a bar of 0.35 and 1.76 for predicting no change", "least_change_taken_as_resolved": "0.95 eV"}, "conduction offset": {"bar": "missed, with a mean error in a change of 0.70 eV, against a bar of 0.35 and 1.42 for predicting no change", "least_change_taken_as_resolved": "0.95 eV"}}}, "known_limit": "Our DFT code often warns that a k-mesh, which is shifted off Γ, lacks the crystal's symmetry. For 107 bulk crystals with that warning, the HSE06 gaps were within 0.1 eV of VASP's. Its effect on the slabs is untested.", "warnings": ["Nothing tests how far the two crystals would react in time, or whether this interface could be grown. Other faces, endings or oxygen contents can give very different values."], "caution": "Some of these results are doubtful; see the notes after them.", "substrate": {"formula": "CaO2", "space_group": "I4/mmm", "lattice_lengths_A": [3.273, 3.273, 6.634], "face": "(001)", "cells_in_the_ending": 1, "outer_planes_before_relaxing": "O, Ca at 0.8 Å, O at 1.5 Å", "on_the_relaxed_bare_face": "each element's outermost atom lies at a depth of 0.0 Å for O and 0.8 Å for Ca", "hse06_gap_eV": 5.11, "r2scan_rvv10_gap_without_spin_orbit_coupling_eV": 3.51, "spin_orbit_coupling_included": false, "bare_ionisation_energy_eV": 6.44, "bare_electron_affinity_eV": 1.33}, "film": {"formula": "TiO2", "space_group": "P4_2/mnm", "lattice_lengths_A": [4.587, 4.587, 2.957], "face": "(100)", "cells_in_the_ending": 1, "outer_planes_before_relaxing": "O, Ti at 0.9 Å, O at 1.8 Å, O at 2.3 Å", "on_the_relaxed_bare_face": "each element's outermost atom lies at a depth of 0.0 Å for O and 0.9 Å for Ti", "note": "The lattice lengths are the unstrained crystal's, and the bare levels the strained film's.", "hse06_gap_eV": 3.37, "r2scan_rvv10_gap_without_spin_orbit_coupling_eV": 2.21, "spin_orbit_coupling_included": false, "bare_ionisation_energy_eV": 8.26, "bare_electron_affinity_eV": 4.89}, "fit": "3 cells of TiO₂(100) on 4 of CaO₂(001), with [010] along [110], in 42.9 Å² and 144 atoms; the film is strained by +4.3% and +0.9% in the plane and −2.8% along its normal", "values": {"valence_offset_eV": -0.62, "conduction_offset_eV": -2.36, "work_of_separation_J_per_m2": 0.51, "shortest_distance_across_A": 1.94, "interface_dipole_eV": 1.2, "alignment": "staggered (type II), with the lower conduction edge in TiO₂ and the higher valence edge in CaO₂"}, "standard_errors": {}, "definitions": {"valence_offset_eV": "The film's valence edge less the substrate's.", "conduction_offset_eV": "The film's conduction edge less the substrate's.", "work_of_separation_J_per_m2": "The energy to part the interface into two relaxed slabs, with the film still strained.", "shortest_distance_across_A": "The shortest distance between an atom of the substrate and one of the film.", "interface_dipole_eV": "How far joining raises the film's levels against the substrate's, from where a common vacuum level puts them."}, "search": ["the learned potential PET-MAD, with D3's dispersion, relaxed 32 placings, and has a work of separation of 0.54 J/m² for this one", "CaO₂ ends, before relaxing and in one cell of its face, in O, Ca at 0.8 Å, O at 1.5 Å", "TiO₂ ends, before relaxing and in one cell of its face, in O, Ti at 0.9 Å, O at 1.8 Å, O at 2.3 Å"], "other_endings": [], "bonding": "shortest distance across 1.94 Å (Ti–O, the film's atom first); contacts within 1.17 times their covalent radii and 0.7 Å of both atoms' shortest: Ti–O 2.3 per nm² at 1.94 Å, O–Ca 7.0 per nm² at 2.41–2.59 Å", "structure": {"cell_A": [[3.273, 3.273, 0.0], [-6.546, 6.546, 0.0], [0.0, 0.0, 51.2]], "symbols": "O Ca O O Ca O O Ca O O Ca O O Ca O O Ca O O Ca O O Ca O O Ca O O Ca O O Ca O O Ca O O Ca O O Ca O O Ca O O Ca O O Ca O O Ca O O Ca O O Ca O O Ca O O Ca O O Ca O O Ca O O Ti O O Ti O O Ti O O Ti O O Ti O O Ti O O Ti O O Ti O O Ti O O Ti O O Ti O O Ti O O Ti O O Ti O O Ti O O Ti O O Ti O O Ti O O Ti O O Ti O O Ti O O Ti O O Ti O O Ti O", "substrate_atoms": 72, "positions_from_the_learned_potential_A": [[-0.0, 6.54, 6.61], [-1.64, 4.9, 7.43], [-0.0, 6.54, 8.11], [-1.65, 4.91, 9.97], [-0.01, 6.55, 10.73], [-1.64, 4.91, 11.47], [-3.27, 3.27, 13.28], [-1.64, 4.91, 14.03], [-3.27, 3.27, 14.78], [-1.64, 4.91, 16.6], [-3.27, 3.27, 17.35], [-1.64, 4.91, 18.1], [-3.27, 3.27, 19.91], [-1.65, 4.9, 20.86], [-0.03, 6.55, 21.41], [-1.33, 4.58, 23.23], [-0.02, 6.54, 23.83], [-1.84, 5.1, 24.52], [-3.28, 6.54, 6.61], [-1.64, 8.18, 7.43], [-3.27, 6.54, 8.11], [-1.65, 8.19, 9.97], [-3.28, 6.55, 10.73], [-4.91, 4.91, 11.47], [-3.27, 6.55, 13.28], [-1.64, 8.18, 14.03], [-3.27, 6.55, 14.78], [-1.64, 8.18, 16.6], [-3.27, 6.55, 17.35], [-1.64, 8.18, 18.1], [-3.27, 6.55, 19.91], [-1.65, 8.18, 20.57], [-3.3, 6.55, 21.41], [-4.87, 4.94, 23.53], [-3.46, 6.69, 24.67], [-1.87, 8.38, 25.0], [-3.28, 9.81, 6.61], [-4.91, 8.18, 7.43], [-3.27, 9.81, 8.11], [1.62, 1.64, 9.97], [3.26, 3.27, 10.73], [1.64, 1.64, 11.47], [0.0, 0.0, 13.28], [-4.91, 8.18, 14.03], [0.0, 0.0, 14.78], [-4.91, 8.18, 16.6], [0.0, 0.0, 17.35], [-4.91, 8.18, 18.1], [0.0, 0.0, 19.91], [1.61, 1.64, 20.84], [3.19, 3.33, 21.4], [-4.73, 8.0, 23.24], [3.24, 3.29, 23.78], [1.44, 1.82, 24.63], [-0.0, 3.26, 6.61], [1.63, 4.9, 7.43], [-0.0, 3.27, 8.11], [1.62, 4.91, 9.97], [-0.01, 3.27, 10.73], [-1.64, 1.64, 11.47], [0.0, 3.27, 13.28], [1.64, 4.91, 14.03], [0.0, 3.27, 14.78], [1.64, 4.91, 16.6], [0.0, 3.27, 17.35], [1.64, 4.91, 18.1], [0.0, 3.27, 19.91], [1.62, 4.92, 20.47], [-0.02, 3.27, 21.41], [1.62, 4.89, 24.12], [-0.22, 3.45, 25.03], [1.17, 5.37, 25.47], [-3.84, 4.31, 44.59], [-4.6, 5.73, 43.66], [-2.66, 5.49, 42.85], [-2.2, 8.14, 42.34], [-1.84, 6.33, 41.44], [-3.47, 6.86, 40.57], [-4.01, 4.15, 40.12], [-4.52, 5.81, 39.21], [-2.81, 5.34, 38.32], [-2.27, 8.07, 37.87], [-1.8, 6.35, 36.98], [-3.51, 6.82, 36.09], [-4.06, 4.09, 35.64], [-4.52, 5.81, 34.75], [-2.81, 5.34, 33.86], [-2.27, 8.07, 33.41], [-1.8, 6.35, 32.52], [-3.46, 6.87, 31.6], [-4.01, 4.14, 31.15], [-4.56, 5.78, 30.29], [-2.73, 5.43, 29.38], [-2.12, 8.22, 28.85], [-1.85, 6.28, 28.08], [-3.3, 7.01, 27.1], [-6.02, 6.49, 44.59], [-0.24, 1.36, 43.66], [-4.84, 7.67, 42.85], [2.17, 3.77, 42.34], [-4.02, 8.51, 41.44], [0.89, 2.5, 40.57], [-6.19, 6.33, 40.12], [-0.16, 1.44, 39.21], [-4.99, 7.52, 38.32], [2.1, 3.7, 37.87], [-3.98, 8.53, 36.98], [0.85, 2.45, 36.09], [-6.24, 6.27, 35.64], [-0.16, 1.44, 34.75], [-4.99, 7.52, 33.86], [2.1, 3.7, 33.41], [-3.98, 8.53, 32.52], [0.91, 2.5, 31.6], [-6.19, 6.33, 31.15], [-0.18, 1.43, 30.31], [-4.91, 7.61, 29.36], [2.3, 3.85, 28.87], [-4.06, 8.47, 28.06], [1.04, 2.71, 27.13], [-1.66, 2.13, 44.59], [-2.42, 3.55, 43.66], [-0.48, 3.31, 42.85], [-0.01, 5.95, 42.34], [0.34, 4.14, 41.44], [-1.29, 4.68, 40.57], [-1.82, 1.96, 40.12], [-2.34, 3.62, 39.21], [-0.63, 3.16, 38.32], [-0.08, 5.89, 37.87], [0.39, 4.17, 36.98], [-1.33, 4.63, 36.09], [-1.87, 1.91, 35.64], [-2.34, 3.62, 34.75], [-0.63, 3.16, 33.86], [-0.08, 5.89, 33.41], [0.39, 4.17, 32.52], [-1.28, 4.69, 31.6], [-1.84, 1.95, 31.14], [-2.36, 3.62, 30.31], [-0.53, 3.26, 29.41], [0.08, 6.08, 28.86], [0.37, 4.17, 28.14], [-1.11, 4.81, 27.18]], "relaxed_positions_A": [[-0.0, 6.54, 6.61], [-1.64, 4.9, 7.43], [-0.0, 6.54, 8.11], [-1.65, 4.91, 9.97], [-0.01, 6.55, 10.73], [-1.64, 4.91, 11.47], [-3.27, 3.27, 13.28], [-1.64, 4.91, 14.03], [-3.27, 3.27, 14.78], [-1.64, 4.91, 16.6], [-3.27, 3.27, 17.35], [-1.64, 4.91, 18.1], [-3.27, 3.27, 19.91], [-1.65, 4.87, 20.82], [-0.0, 6.46, 21.4], [-1.29, 4.5, 23.21], [-0.16, 6.64, 23.73], [-1.89, 5.09, 24.45], [-3.28, 6.54, 6.61], [-1.64, 8.18, 7.43], [-3.27, 6.54, 8.11], [-1.65, 8.19, 9.97], [-3.28, 6.55, 10.73], [-4.91, 4.91, 11.47], [-3.27, 6.55, 13.28], [-1.64, 8.18, 14.03], [-3.27, 6.55, 14.78], [-1.64, 8.18, 16.6], [-3.27, 6.55, 17.35], [-1.64, 8.18, 18.1], [-3.27, 6.55, 19.91], [-1.66, 8.17, 20.62], [-3.29, 6.49, 21.41], [-4.78, 5.15, 23.29], [-3.55, 6.69, 24.66], [-1.87, 8.27, 24.74], [-3.28, 9.81, 6.61], [-4.91, 8.18, 7.43], [-3.27, 9.81, 8.11], [1.62, 1.64, 9.97], [3.26, 3.27, 10.73], [1.64, 1.64, 11.47], [0.0, 0.0, 13.28], [-4.91, 8.18, 14.03], [0.0, 0.0, 14.78], [-4.91, 8.18, 16.6], [0.0, 0.0, 17.35], [-4.91, 8.18, 18.1], [0.0, 0.0, 19.91], [1.61, 1.62, 20.8], [3.12, 3.35, 21.39], [-4.71, 8.02, 23.17], [3.19, 3.32, 23.7], [1.33, 1.86, 24.52], [-0.0, 3.26, 6.61], [1.63, 4.9, 7.43], [-0.0, 3.27, 8.11], [1.62, 4.91, 9.97], [-0.01, 3.27, 10.73], [-1.64, 1.64, 11.47], [0.0, 3.27, 13.28], [1.64, 4.91, 14.03], [0.0, 3.27, 14.78], [1.64, 4.91, 16.6], [0.0, 3.27, 17.35], [1.64, 4.91, 18.1], [0.0, 3.27, 19.91], [1.61, 4.91, 20.4], [-0.04, 3.22, 21.41], [1.4, 5.04, 24.78], [-0.3, 3.48, 25.1], [1.52, 5.42, 26.2], [-3.59, 4.64, 44.39], [-4.35, 6.06, 43.46], [-2.41, 5.82, 42.64], [-1.94, 8.46, 42.14], [-1.59, 6.65, 41.24], [-3.22, 7.19, 40.36], [-3.75, 4.48, 39.91], [-4.27, 6.13, 39.01], [-2.56, 5.67, 38.12], [-2.01, 8.4, 37.67], [-1.54, 6.68, 36.78], [-3.26, 7.14, 35.89], [-3.8, 4.42, 35.44], [-4.27, 6.13, 34.55], [-2.56, 5.67, 33.66], [-2.01, 8.4, 33.21], [-1.54, 6.68, 32.32], [-3.24, 7.18, 31.43], [-3.79, 4.43, 30.97], [-4.34, 6.03, 30.16], [-2.51, 5.73, 29.24], [-1.9, 8.53, 28.68], [-1.63, 6.56, 27.93], [-3.11, 7.29, 26.95], [-5.77, 6.82, 44.39], [0.02, 1.69, 43.46], [-4.59, 8.0, 42.64], [2.42, 4.1, 42.14], [-3.77, 8.84, 41.24], [1.15, 2.83, 40.36], [-5.94, 6.66, 39.91], [0.09, 1.77, 39.01], [-4.74, 7.85, 38.12], [2.35, 4.03, 37.67], [-3.72, 8.86, 36.78], [1.11, 2.78, 35.89], [-5.98, 6.6, 35.44], [0.09, 1.77, 34.55], [-4.74, 7.85, 33.66], [2.35, 4.03, 33.21], [-3.72, 8.86, 32.32], [1.13, 2.82, 31.43], [-5.97, 6.63, 30.98], [0.08, 1.8, 30.07], [-4.68, 7.91, 29.23], [2.52, 4.14, 28.68], [-3.84, 8.77, 27.92], [1.24, 2.93, 26.99], [-1.41, 2.46, 44.39], [-2.17, 3.88, 43.46], [-0.22, 3.64, 42.64], [0.24, 6.28, 42.14], [0.59, 4.47, 41.24], [-1.04, 5.01, 40.36], [-1.57, 2.29, 39.91], [-2.09, 3.95, 39.01], [-0.38, 3.49, 38.12], [0.17, 6.22, 37.67], [0.64, 4.5, 36.78], [-1.07, 4.96, 35.89], [-1.62, 2.23, 35.44], [-2.09, 3.95, 34.55], [-0.38, 3.49, 33.66], [0.17, 6.22, 33.21], [0.64, 4.5, 32.32], [-1.05, 4.99, 31.43], [-1.6, 2.26, 30.94], [-1.99, 3.93, 30.03], [-0.3, 3.56, 29.2], [0.28, 6.39, 28.67], [0.73, 4.6, 27.77], [-0.98, 5.09, 27.02]], "largest_force_eV_per_A": 0.075}, "notes_on_the_results": {"warnings": ["The joined cell has rearranged, moving an atom of O in CaO₂ by 1.6 Å, and another search could end elsewhere."]}, "run_times": ["structure search with the learned potential PET-MAD and D3 (144 atoms): 196 s on 16 vCPUs (Intel Xeon).", "r²SCAN+rVV10 potentials and edges of a bulk crystal in our DFT code, 2 runs (3 to 6 atoms): 4 s each on 16 vCPUs (AMD EPYC).", "HSE06 band edges of a bulk crystal in our DFT code, 2 runs (3 to 6 atoms): 6 s each on 16 vCPUs (AMD EPYC).", "r²SCAN+rVV10 relaxation of a slab in our DFT code, 3 runs (72 to 144 atoms): 50 to 1,191 s each on 16 vCPUs (AMD EPYC, Intel Xeon).", "r²SCAN+rVV10 single point of a slab in our DFT code, 3 runs (72 to 144 atoms): 23 to 176 s each on 16 vCPUs (AMD EPYC, Intel Xeon)."]}